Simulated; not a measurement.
{"series": "Adsorption of NHx on bare rutile TiO₂(110)", "what_changes": "the number of H", "about": "These values are gathered from the members' own records, and the series may have further members that aren't given here. A pair of members is compared in the methods that have both. The methods disagree on it if two put it in opposite orders, each by more than any stated margin, and it's otherwise too close to tell if one is within that margin. Signs are counted likewise. A percentage is null where the mean size is within the margin. Agreement between methods doesn't show that they're right.", "quantities": [{"quantity": "adsorption energy, in eV", "methods_and_checks": ["Plane-wave PAW DFT, with one adsorbate in a periodic slab's cell. A learned potential proposed the poses, r²SCAN+rVV10 relaxed the best, and the other functionals took its lowest structure, which they relaxed again on metals and left as it was elsewhere, so another form may be lower in them. Each value is for the lowest structure found in which the adsorbate stays whole, counted from the clean slab and the free adsorbate, and is negative for binding. A member that reacted in every start, or in effect in its lowest structure, is missing. Reactions weren't searched for and no barrier was calculated, so a member with no remark on a lower product may be only metastable too. Members can also differ in their cell, as each one's coverage shows, and unlike surfaces in their slab's thickness and in how fully they're ended."], "members": [{"member": "N", "note": "0.9 per nm²; N bonded to the surface's Ti at 2.10 Å; the search also met a lower product of a reaction, at -1.34 eV in r²SCAN+rVV10; its class is unchecked against measurements", "r²SCAN+rVV10": -1.2, "rev-vdW-DF2": -1.52, "RPBE-D3": -1.17, "HSE06-D3": -1.18, "ωB97M-V": -0.93}, {"member": "NH2", "note": "0.9 per nm²; N bonded to the surface's Ti at 2.18 Å; its class is unchecked against measurements", "r²SCAN+rVV10": -1.26, "rev-vdW-DF2": -1.17, "RPBE-D3": -1.04, "HSE06-D3": -1.22, "ωB97M-V": -1.23}, {"member": "NH3", "note": "0.9 per nm²; N bonded to the surface's Ti at 2.23 Å, hydrogen-bonded", "r²SCAN+rVV10": -1.42, "rev-vdW-DF2": -1.28, "RPBE-D3": -1.24, "HSE06-D3": -1.43, "ωB97M-V": -1.43}], "agreement": {"margin": 0.05, "all methods": {"on_each_member's_sign": {"agree": 3, "disagree": 0}, "on_each_pair's_order": {"agree": 1, "disagree": 2}}, "rev-vdW-DF2 against r²SCAN+rVV10": {"on_each_member's_sign": {"agree": 3, "disagree": 0}, "on_each_pair's_order": {"agree": 1, "disagree": 2}, "mean_difference": -0.03, "mean_absolute_difference_as_percent_of_the_mean_size": 14.2, "mean_absolute_difference_in_changes_between_members_as_percent_of_their_mean_size": 209.1}, "RPBE-D3 against r²SCAN+rVV10": {"on_each_member's_sign": {"agree": 3, "disagree": 0}, "on_each_pair's_order": {"agree": 2, "disagree": 1}, "mean_difference": 0.143, "mean_absolute_difference_as_percent_of_the_mean_size": 11.1, "mean_absolute_difference_in_changes_between_members_as_percent_of_their_mean_size": 86.4}, "HSE06-D3 against r²SCAN+rVV10": {"on_each_member's_sign": {"agree": 3, "disagree": 0}, "on_each_pair's_order": {"agree": 2, "disagree": 0, "too_close_to_tell": 1}, "mean_difference": 0.0167, "mean_absolute_difference_as_percent_of_the_mean_size": 1.8, "mean_absolute_difference_in_changes_between_members_as_percent_of_their_mean_size": 22.7}, "ωB97M-V against r²SCAN+rVV10": {"on_each_member's_sign": {"agree": 3, "disagree": 0}, "on_each_pair's_order": {"agree": 3, "disagree": 0}, "mean_difference": 0.0967, "mean_absolute_difference_as_percent_of_the_mean_size": 8.0, "mean_absolute_difference_in_changes_between_members_as_percent_of_their_mean_size": 127.3}}}]}